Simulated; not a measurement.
{"series": "Guests on sites of N at the I1 stacking fault on (0 0 0 1) in wurtzite GaN", "what_changes": "the guest", "about": "These values are gathered from the members' own records, and the series may have further members that aren't given here. A pair of members is compared in the methods that have both. The methods disagree on it if two put it in opposite orders, each by more than any stated margin, and it's otherwise too close to tell if one is within that margin. Signs are counted likewise. A percentage is null where the mean size is within the margin. Agreement between methods doesn't show that they're right.", "quantities": [{"quantity": "the segregation energy on the site nearest the fault's middle, in eV", "methods_and_checks": [{"for": ["a vacancy of N, at a charge of +1", "O on a site of N, at a charge of +1", "S on a site of N, at a charge of +1", "Se on a site of N, at a charge of +1", "Te on a site of N, at a charge of +1"], "about": "Each energy is against a site far from the fault, and is negative where the fault binds the guest. The fault is polar: in r²SCAN an electron's potential energy steps by −0.092 eV across it, as the height rises towards the cation face. So a positive guest lies 0.092 eV higher anywhere above the fault, until free carriers screen the step. Its energies are shifted to count from the crystal on the other side, with the repeated cell's own field taken out. Every method takes r²SCAN's step, so they agree more than they otherwise would. r²SCAN relaxed a member in our DFT code, with plane waves and PAW, and any other functional is a single point on that structure, scaled to its own volume but for HSE06 and TASK. No segregation energy has been checked against a measurement."}, {"for": ["Si on a site of N, at a charge of −1", "Ge on a site of N, at a charge of −1", "Sn on a site of N, at a charge of −1"], "about": "Each energy is against a site far from the fault, and is negative where the fault binds the guest. The fault is polar: in r²SCAN an electron's potential energy steps by −0.092 eV across it, as the height rises towards the cation face. So a negative guest lies 0.092 eV higher anywhere below the fault, until free carriers screen the step. Its energies are shifted to count from the crystal on the other side, with the repeated cell's own field taken out. Every method takes r²SCAN's step, so they agree more than they otherwise would. r²SCAN relaxed a member in our DFT code, with plane waves and PAW, and any other functional is a single point on that structure, scaled to its own volume but for HSE06 and TASK. No segregation energy has been checked against a measurement."}, {"for": ["P on a site of N, neutral", "As on a site of N, neutral", "Sb on a site of N, neutral", "Bi on a site of N, neutral"], "about": "Each energy is against a site far from the fault, and is negative where the fault binds the guest. r²SCAN relaxed a member in our DFT code, with plane waves and PAW, and any other functional is a single point on that structure, scaled to its own volume but for HSE06 and TASK. No segregation energy has been checked against a measurement."}], "members": [{"member": "a vacancy of N, at a charge of +1", "r2SCAN": 0.035, "HSE06": 0.036, "PBEsol": 0.038}, {"member": "O on a site of N, at a charge of +1", "r2SCAN": 0.08, "HSE06": 0.078, "PBEsol": 0.079}, {"member": "Si on a site of N, at a charge of −1", "r2SCAN": -0.068, "HSE06": -0.081, "PBEsol": -0.051}, {"member": "P on a site of N, neutral", "r2SCAN": -0.059, "HSE06": -0.071, "PBEsol": -0.048, "r2SCAN in VASP": -0.068}, {"member": "S on a site of N, at a charge of +1", "r2SCAN": 0.027, "HSE06": 0.016, "PBEsol": 0.035}, {"member": "Ge on a site of N, at a charge of −1", "r2SCAN": -0.055, "HSE06": -0.07, "PBEsol": -0.04, "r2SCAN in VASP": -0.062}, {"member": "As on a site of N, neutral", "r2SCAN": -0.06, "HSE06": -0.074, "PBEsol": -0.048}, {"member": "Se on a site of N, at a charge of +1", "r2SCAN": 0.019, "HSE06": 0.004, "PBEsol": 0.028}, {"member": "Sn on a site of N, at a charge of −1", "r2SCAN": -0.053, "HSE06": -0.071, "PBEsol": -0.034}, {"member": "Sb on a site of N, neutral", "r2SCAN": -0.067, "HSE06": -0.086, "PBEsol": -0.051}, {"member": "Te on a site of N, at a charge of +1", "r2SCAN": 0.004, "HSE06": -0.015, "PBEsol": 0.018}, {"member": "Bi on a site of N, neutral", "r2SCAN": -0.054, "HSE06": -0.074, "PBEsol": -0.039}], "agreement": {"margin": 0.01, "all methods": {"on_each_member's_sign": {"agree": 10, "disagree": 1, "too_close_to_tell": 1}, "on_each_pair's_order": {"agree": 45, "disagree": 0, "too_close_to_tell": 21}}, "HSE06 against r2SCAN": {"on_each_member's_sign": {"agree": 10, "disagree": 0, "too_close_to_tell": 2}, "on_each_pair's_order": {"agree": 47, "disagree": 0, "too_close_to_tell": 19}, "mean_difference": -0.0131, "mean_absolute_difference_as_percent_of_the_mean_size": 27.4, "mean_absolute_difference_in_changes_between_members_as_percent_of_their_mean_size": 12.8}, "PBEsol against r2SCAN": {"on_each_member's_sign": {"agree": 11, "disagree": 0, "too_close_to_tell": 1}, "on_each_pair's_order": {"agree": 47, "disagree": 0, "too_close_to_tell": 19}, "mean_difference": 0.0115, "mean_absolute_difference_as_percent_of_the_mean_size": 24.1, "mean_absolute_difference_in_changes_between_members_as_percent_of_their_mean_size": 12.0}, "r2SCAN in VASP against r2SCAN": {"on_each_member's_sign": {"agree": 2, "disagree": 0}, "on_each_pair's_order": {"agree": 0, "disagree": 0, "too_close_to_tell": 1}, "mean_difference": -0.008, "mean_absolute_difference_as_percent_of_the_mean_size": 14.0, "mean_absolute_difference_in_changes_between_members_as_percent_of_their_mean_size": null}}}, {"quantity": "the segregation energy on the next site, 1.6 Å from the fault's middle, in eV", "methods_and_checks": [{"for": ["a vacancy of N, at a charge of +1", "O on a site of N, at a charge of +1", "S on a site of N, at a charge of +1", "Se on a site of N, at a charge of +1", "Te on a site of N, at a charge of +1"], "about": "Each energy is against a site far from the fault, and is negative where the fault binds the guest. The fault is polar: in r²SCAN an electron's potential energy steps by −0.092 eV across it, as the height rises towards the cation face. So a positive guest lies 0.092 eV higher anywhere above the fault, until free carriers screen the step. Its energies are shifted to count from the crystal on the other side, with the repeated cell's own field taken out. Every method takes r²SCAN's step, so they agree more than they otherwise would. r²SCAN relaxed a member in our DFT code, with plane waves and PAW, and any other functional is a single point on that structure, scaled to its own volume but for HSE06 and TASK. No segregation energy has been checked against a measurement."}, {"for": ["Si on a site of N, at a charge of −1", "Ge on a site of N, at a charge of −1", "Sn on a site of N, at a charge of −1"], "about": "Each energy is against a site far from the fault, and is negative where the fault binds the guest. The fault is polar: in r²SCAN an electron's potential energy steps by −0.092 eV across it, as the height rises towards the cation face. So a negative guest lies 0.092 eV higher anywhere below the fault, until free carriers screen the step. Its energies are shifted to count from the crystal on the other side, with the repeated cell's own field taken out. Every method takes r²SCAN's step, so they agree more than they otherwise would. r²SCAN relaxed a member in our DFT code, with plane waves and PAW, and any other functional is a single point on that structure, scaled to its own volume but for HSE06 and TASK. No segregation energy has been checked against a measurement."}, {"for": ["P on a site of N, neutral", "As on a site of N, neutral", "Sb on a site of N, neutral", "Bi on a site of N, neutral"], "about": "Each energy is against a site far from the fault, and is negative where the fault binds the guest. r²SCAN relaxed a member in our DFT code, with plane waves and PAW, and any other functional is a single point on that structure, scaled to its own volume but for HSE06 and TASK. No segregation energy has been checked against a measurement."}], "members": [{"member": "a vacancy of N, at a charge of +1", "r2SCAN": 0.014, "HSE06": 0.008, "PBEsol": 0.016}, {"member": "O on a site of N, at a charge of +1", "r2SCAN": 0.0, "HSE06": -0.004, "PBEsol": 0.002}, {"member": "Si on a site of N, at a charge of −1", "r2SCAN": 0.019, "HSE06": 0.011, "PBEsol": 0.028}, {"member": "P on a site of N, neutral", "r2SCAN": -0.04, "HSE06": -0.045, "PBEsol": -0.03, "r2SCAN in VASP": -0.047}, {"member": "S on a site of N, at a charge of +1", "r2SCAN": -0.021, "HSE06": -0.027, "PBEsol": -0.012}, {"member": "Ge on a site of N, at a charge of −1", "r2SCAN": 0.019, "HSE06": 0.011, "PBEsol": 0.027, "r2SCAN in VASP": 0.014}, {"member": "As on a site of N, neutral", "r2SCAN": -0.05, "HSE06": -0.057, "PBEsol": -0.04}, {"member": "Se on a site of N, at a charge of +1", "r2SCAN": -0.031, "HSE06": -0.037, "PBEsol": -0.02}, {"member": "Sn on a site of N, at a charge of −1", "r2SCAN": -0.021, "HSE06": -0.034, "PBEsol": -0.008}, {"member": "Sb on a site of N, neutral", "r2SCAN": -0.082, "HSE06": -0.092, "PBEsol": -0.067}, {"member": "Te on a site of N, at a charge of +1", "r2SCAN": -0.05, "HSE06": -0.058, "PBEsol": -0.035}, {"member": "Bi on a site of N, neutral", "r2SCAN": -0.087, "HSE06": -0.098, "PBEsol": -0.073}], "agreement": {"margin": 0.01, "all methods": {"on_each_member's_sign": {"agree": 9, "disagree": 0, "too_close_to_tell": 3}, "on_each_pair's_order": {"agree": 54, "disagree": 0, "too_close_to_tell": 12}}, "HSE06 against r2SCAN": {"on_each_member's_sign": {"agree": 10, "disagree": 0, "too_close_to_tell": 2}, "on_each_pair's_order": {"agree": 55, "disagree": 0, "too_close_to_tell": 11}, "mean_difference": -0.00767, "mean_absolute_difference_as_percent_of_the_mean_size": 21.2, "mean_absolute_difference_in_changes_between_members_as_percent_of_their_mean_size": 7.0}, "PBEsol against r2SCAN": {"on_each_member's_sign": {"agree": 10, "disagree": 0, "too_close_to_tell": 2}, "on_each_pair's_order": {"agree": 54, "disagree": 0, "too_close_to_tell": 12}, "mean_difference": 0.00983, "mean_absolute_difference_as_percent_of_the_mean_size": 27.2, "mean_absolute_difference_in_changes_between_members_as_percent_of_their_mean_size": 11.5}, "r2SCAN in VASP against r2SCAN": {"on_each_member's_sign": {"agree": 2, "disagree": 0}, "on_each_pair's_order": {"agree": 1, "disagree": 0}, "mean_difference": -0.006, "mean_absolute_difference_as_percent_of_the_mean_size": 20.3, "mean_absolute_difference_in_changes_between_members_as_percent_of_their_mean_size": 3.4}}}]}